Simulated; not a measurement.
{"series": "Paramagnetic defects on a site of O in rutile SnO₂, at the charge +1", "what_changes": "what is there (a small v is a vacancy)", "about": "These values are gathered from the members' own records, and the series may have further members that aren't given here. A pair of members is compared in the methods that have both. The methods disagree on it if two put it in opposite orders, each by more than any stated margin, and it's otherwise too close to tell if one is within that margin. Signs are counted likewise. A percentage is null where the mean size is within the margin. Agreement between methods doesn't show that they're right.", "quantities": [{"quantity": "the principal hyperfine coupling of ¹⁷O, for the shell and along the axis where it's largest in HSE06, in MHz", "methods_and_checks": ["These are calculated by DFT in VASP, in HSE06, a dielectric-dependent PBE0, r²SCAN and PBEsol, all at HSE06's static structure, with no spin–orbit coupling. Even in the hybrids, a small isotropic part can be off by tens of per cent or more for that reason, as each record's tests on radicals show. Each cell has one k-point. For the same spin density a coupling goes as 1/S. Against measured couplings, HSE06's median error in size was 7% for nuclei other than transition-metal guests' own, which passed our check, and 39% for those, which missed it: d³ and d⁵ ions were too small, and the d⁷ and d⁸ ions of Co, Ni and Cu too large."], "members": [{"member": "N_O, S = 1", "note": "never the lowest charge", "HSE06": -16.4, "DD-PBE0": -16.3, "r²SCAN": -20.5, "PBEsol": -19.2}, {"member": "S_O, S = 1/2", "note": "never the lowest charge", "HSE06": -16.6, "DD-PBE0": -16.5, "r²SCAN": -20.2, "PBEsol": -17.7}, {"member": "v_O, S = 1/2", "HSE06": -137.0, "DD-PBE0": -137.0, "r²SCAN": -129.0, "PBEsol": -112.0}], "agreement": {"margin": 1.0, "all methods": {"on_each_member's_sign": {"agree": 3, "disagree": 0}, "on_each_pair's_order": {"agree": 2, "disagree": 0, "too_close_to_tell": 1}}, "DD-PBE0 against HSE06": {"on_each_member's_sign": {"agree": 3, "disagree": 0}, "on_each_pair's_order": {"agree": 2, "disagree": 0, "too_close_to_tell": 1}, "mean_difference": 0.0667, "mean_absolute_difference_as_percent_of_the_mean_size": 0.1, "mean_absolute_difference_in_changes_between_members_as_percent_of_their_mean_size": 0.1}, "r²SCAN against HSE06": {"on_each_member's_sign": {"agree": 3, "disagree": 0}, "on_each_pair's_order": {"agree": 2, "disagree": 0, "too_close_to_tell": 1}, "mean_difference": 0.1, "mean_absolute_difference_as_percent_of_the_mean_size": 9.2, "mean_absolute_difference_in_changes_between_members_as_percent_of_their_mean_size": 10.0}, "PBEsol against HSE06": {"on_each_member's_sign": {"agree": 3, "disagree": 0}, "on_each_pair's_order": {"agree": 2, "disagree": 0, "too_close_to_tell": 1}, "mean_difference": 7.03, "mean_absolute_difference_as_percent_of_the_mean_size": 17.0, "mean_absolute_difference_in_changes_between_members_as_percent_of_their_mean_size": 23.1}}}, {"quantity": "the principal hyperfine coupling of ¹¹⁹Sn, for the shell and along the axis where it's largest in HSE06, in MHz", "methods_and_checks": ["These are calculated by DFT in VASP, in HSE06, a dielectric-dependent PBE0, r²SCAN and PBEsol, all at HSE06's static structure, with no spin–orbit coupling. Even in the hybrids, a small isotropic part can be off by tens of per cent or more for that reason, as each record's tests on radicals show. Each cell has one k-point. For the same spin density a coupling goes as 1/S. Against measured couplings, HSE06's median error in size was 7% for nuclei other than transition-metal guests' own, which passed our check, and 39% for those, which missed it: d³ and d⁵ ions were too small, and the d⁷ and d⁸ ions of Co, Ni and Cu too large."], "members": [{"member": "N_O, S = 1", "note": "never the lowest charge", "HSE06": 303.0, "DD-PBE0": 301.0, "r²SCAN": 314.0, "PBEsol": 194.0}, {"member": "S_O, S = 1/2", "note": "never the lowest charge", "HSE06": 142.0, "DD-PBE0": 141.0, "r²SCAN": 137.0, "PBEsol": 130.0}, {"member": "v_O, S = 1/2", "HSE06": -2814.0, "DD-PBE0": -2811.0, "r²SCAN": -2833.0, "PBEsol": -2493.0}], "agreement": {"margin": 1.0, "all methods": {"on_each_member's_sign": {"agree": 3, "disagree": 0}, "on_each_pair's_order": {"agree": 3, "disagree": 0}}, "DD-PBE0 against HSE06": {"on_each_member's_sign": {"agree": 3, "disagree": 0}, "on_each_pair's_order": {"agree": 3, "disagree": 0}, "mean_difference": 0.0, "mean_absolute_difference_as_percent_of_the_mean_size": 0.2, "mean_absolute_difference_in_changes_between_members_as_percent_of_their_mean_size": 0.2}, "r²SCAN against HSE06": {"on_each_member's_sign": {"agree": 3, "disagree": 0}, "on_each_pair's_order": {"agree": 3, "disagree": 0}, "mean_difference": -4.33, "mean_absolute_difference_as_percent_of_the_mean_size": 1.1, "mean_absolute_difference_in_changes_between_members_as_percent_of_their_mean_size": 1.0}, "PBEsol against HSE06": {"on_each_member's_sign": {"agree": 3, "disagree": 0}, "on_each_pair's_order": {"agree": 3, "disagree": 0}, "mean_difference": 66.7, "mean_absolute_difference_as_percent_of_the_mean_size": 13.6, "mean_absolute_difference_in_changes_between_members_as_percent_of_their_mean_size": 13.8}}}]}